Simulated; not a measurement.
{"series": "Reactions with HCOOH in the gas: protolysis, by its H–HCOO, at a precursor's Cp", "what_changes": "the precursor, which may be a fragment of one or the product of its earlier exchanges, and may never have been made", "about": "These values are gathered from the members' own records, and the series may have further members that aren't given here. A pair of members is compared in the methods that have both. The methods disagree on it if two put it in opposite orders, each by more than any stated margin, and it's otherwise too close to tell if one is within that margin. Signs are counted likewise. A percentage is null where the mean size is within the margin. Agreement between methods doesn't show that they're right.", "quantities": [{"quantity": "the reaction's enthalpy at 298 K, in kJ/mol", "methods_and_checks": ["Single points in def2-TZVPD in PySCF, on ωB97X-D3(BJ) structures (or in a few cases ωB97X-V's) that the learned potential OrbMol-v2 proposed, with harmonic thermal terms. Each is one reaction of free molecules in the gas, which was listed by rule, and the pair may react faster in another way. Against measurements on small molecules, ωB97M-V missed three of our five marks. Its reaction enthalpies are off by 7 kJ/mol on average (8%) in 27 cases with no transition metal, which passed, and by 20 (24%) in 14 with one, which missed. Its 16 rates of abstraction are off threefold on average, which passed. Its 12 other rates are off twentyfold, and their changes between like cases by 106%, which missed. The worst are its only two of transition metals: Ti(NMe2)4 with NH3 is ten million times too slow, for no known reason, and Fe(CO)4 with H2, which changes spin, 20,000 times too fast. Its 20 activation energies are off by 7 kJ/mol (42%), which missed. In that order CCSD(T), which lacks that Ti case, is off by 6%, 16%, elevenfold, eightfold and 21%. Four more cases have no calculated rate. Nearly all the rates are of silanes and germanes, and none is of Mo, W, Ru, Rh or Ir, nor of an exchange between centres, a silylation, an addition to an oxo or a transfer of O."], "members": [{"member": "CoCp(CO)2 + HCOOH → Co(HCOO)(CO)2 + CpH (Cp is cyclopentadienyl, C5H5) (Co(HCOO)(CO)2 as a triplet)", "note": "Its own record has doubts.", "ωB97M-V": 46.1, "PW6B95-D3(BJ)": 61.1, "PBE0-D3(BJ)": 64.4, "r²SCAN-D4": 106.8}, {"member": "CoCp2 + HCOOH → Co(HCOO)Cp + CpH (Cp is cyclopentadienyl, C5H5) (Co(HCOO)Cp as a quartet)", "note": "Its own record has doubts.", "ωB97M-V": 8.5, "PW6B95-D3(BJ)": 22.9, "PBE0-D3(BJ)": 15.2, "r²SCAN-D4": 61.4}, {"member": "Cu(P(CH3)3)Cp + HCOOH → Cu(P(CH3)3)(HCOO) + CpH (Cp is cyclopentadienyl, C5H5)", "ωB97M-V": 4.6, "PW6B95-D3(BJ)": 9.0, "PBE0-D3(BJ)": 7.8, "r²SCAN-D4": 11.1}, {"member": "Hf(N(CH3)2)3Cp + HCOOH → Hf(N(CH3)2)3(HCOO) + CpH (Cp is cyclopentadienyl, C5H5)", "note": "Its own record has doubts.", "ωB97M-V": -26.5, "PW6B95-D3(BJ)": -19.5, "PBE0-D3(BJ)": -21.1, "r²SCAN-D4": -31.7}, {"member": "InCp + HCOOH → In(HCOO) + CpH (Cp is cyclopentadienyl, C5H5)", "ωB97M-V": -2.3, "PW6B95-D3(BJ)": 5.4, "PBE0-D3(BJ)": 4.6, "r²SCAN-D4": 0.1}, {"member": "Ir(C2H4)2Cp + HCOOH → Ir(C2H4)2(HCOO) + CpH (Cp is cyclopentadienyl, C5H5)", "ωB97M-V": 101.4, "PW6B95-D3(BJ)": 100.9, "PBE0-D3(BJ)": 106.5, "r²SCAN-D4": 84.3}, {"member": "Ir(CH2CHCHCH2)Cp + HCOOH → Ir(CH2CHCHCH2)(HCOO) + CpH (Cp is cyclopentadienyl, C5H5)", "ωB97M-V": 123.1, "PW6B95-D3(BJ)": 124.7, "PBE0-D3(BJ)": 128.7, "r²SCAN-D4": 107.5}, {"member": "Ir(cod)Cp + HCOOH → Ir(HCOO)(cod) + CpH (cod is 1,5-cyclooctadiene, C8H12) (Cp is cyclopentadienyl, C5H5)", "note": "Its own record has doubts.", "ωB97M-V": 90.6, "PBE0-D3(BJ)": 93.3, "r²SCAN-D4": 71.8}, {"member": "IrCp(CO)2 + HCOOH → Ir(HCOO)(CO)2 + CpH (Cp is cyclopentadienyl, C5H5)", "note": "Its own record has doubts.", "ωB97M-V": 66.6, "PW6B95-D3(BJ)": 68.1, "PBE0-D3(BJ)": 71.3, "r²SCAN-D4": 52.7}, {"member": "MgCp2 + HCOOH → Mg(HCOO)Cp + CpH (Cp is cyclopentadienyl, C5H5)", "note": "Its own record has doubts.", "ωB97M-V": -64.3, "PW6B95-D3(BJ)": -59.1, "PBE0-D3(BJ)": -57.5, "r²SCAN-D4": -60.9}, {"member": "MnCp2 + HCOOH → Mn(HCOO)Cp + CpH (Cp is cyclopentadienyl, C5H5) (MnCp2 as a sextet) (Mn(HCOO)Cp as a sextet)", "note": "Its own record has doubts.", "ωB97M-V": -32.1, "PW6B95-D3(BJ)": -28.4, "PBE0-D3(BJ)": -30.1, "r²SCAN-D4": -33.2}, {"member": "Mo(CH2CHCH2)Cp(CO)2 + HCOOH → Mo(CH2CHCH2)(HCOO)(CO)2 + CpH (Cp is cyclopentadienyl, C5H5)", "note": "Its own record has doubts.", "ωB97M-V": 109.6, "PW6B95-D3(BJ)": 114.2, "PBE0-D3(BJ)": 113.4, "r²SCAN-D4": 93.6}, {"member": "MoCp(CO)2(NO) + HCOOH → Mo(HCOO)(CO)2(NO) + CpH (Cp is cyclopentadienyl, C5H5)", "ωB97M-V": 95.0, "PW6B95-D3(BJ)": 97.7, "PBE0-D3(BJ)": 97.8, "r²SCAN-D4": 84.9}, {"member": "MoCp2Cl2 + HCOOH → Mo(HCOO)CpCl2 + CpH (Cp is cyclopentadienyl, C5H5) (Mo(HCOO)CpCl2 as a triplet)", "note": "Its own record has doubts.", "ωB97M-V": 46.2, "PW6B95-D3(BJ)": 59.6, "PBE0-D3(BJ)": 47.0, "r²SCAN-D4": 19.2}, {"member": "MoH2Cp2 + HCOOH → MoH2(HCOO)Cp + CpH (Cp is cyclopentadienyl, C5H5) (MoH2(HCOO)Cp as a triplet)", "note": "Its own record has doubts.", "ωB97M-V": 143.2, "PW6B95-D3(BJ)": 163.0, "PBE0-D3(BJ)": 155.5, "r²SCAN-D4": 135.0}, {"member": "MoHCp(CO)3 + HCOOH → MoH(HCOO)(CO)3 + CpH (Cp is cyclopentadienyl, C5H5)", "ωB97M-V": 129.1, "PW6B95-D3(BJ)": 132.6, "PBE0-D3(BJ)": 130.8, "r²SCAN-D4": 112.7}, {"member": "NbCp(CO)4 + HCOOH → Nb(HCOO)(CO)4 + CpH (Cp is cyclopentadienyl, C5H5)", "ωB97M-V": 93.5, "PW6B95-D3(BJ)": 100.6, "PBE0-D3(BJ)": 96.9, "r²SCAN-D4": 80.3}, {"member": "NbH3Cp2 + HCOOH → NbH3(HCOO)Cp + CpH (Cp is cyclopentadienyl, C5H5)", "note": "Its own record has doubts.", "ωB97M-V": 93.1, "PW6B95-D3(BJ)": 103.2, "PBE0-D3(BJ)": 102.7, "r²SCAN-D4": 84.5}, {"member": "Ni(CH2CHCH2)Cp + HCOOH → Ni(CH2CHCH2)(HCOO) + CpH (Cp is cyclopentadienyl, C5H5)", "note": "Its own record has doubts.", "ωB97M-V": 25.9, "PW6B95-D3(BJ)": 30.9, "PBE0-D3(BJ)": 33.8, "r²SCAN-D4": 40.1}, {"member": "NiCp(NO) + HCOOH → Ni(HCOO)(NO) + CpH (Cp is cyclopentadienyl, C5H5)", "note": "Its own record has doubts.", "ωB97M-V": 55.1, "PW6B95-D3(BJ)": 66.4, "PBE0-D3(BJ)": 66.2, "r²SCAN-D4": 89.7}, {"member": "NiCp2 + HCOOH → Ni(HCOO)Cp + CpH (Cp is cyclopentadienyl, C5H5) (NiCp2 as a triplet) (Ni(HCOO)Cp as a triplet)", "ωB97M-V": 29.7, "PW6B95-D3(BJ)": 35.9, "PBE0-D3(BJ)": 34.7, "r²SCAN-D4": 43.4}, {"member": "Pt(CH3)3Cp + HCOOH → Pt(HCOO)(CH3)3 + CpH (Cp is cyclopentadienyl, C5H5)", "note": "Its own record has doubts.", "ωB97M-V": 48.7, "PW6B95-D3(BJ)": 50.1, "PBE0-D3(BJ)": 51.3, "r²SCAN-D4": 33.5}, {"member": "Rh(C2H4)2Cp + HCOOH → Rh(C2H4)2(HCOO) + CpH (Cp is cyclopentadienyl, C5H5)", "note": "Its own record has doubts.", "ωB97M-V": 78.0, "PW6B95-D3(BJ)": 81.8, "PBE0-D3(BJ)": 86.3, "r²SCAN-D4": 73.7}, {"member": "Rh(CH2CHCHCH2)Cp + HCOOH → Rh(CH2CHCHCH2)(HCOO) + CpH (Cp is cyclopentadienyl, C5H5)", "ωB97M-V": 96.3, "PW6B95-D3(BJ)": 101.7, "PBE0-D3(BJ)": 105.0, "r²SCAN-D4": 93.2}, {"member": "Rh(cod)Cp + HCOOH → Rh(HCOO)(cod) + CpH (cod is 1,5-cyclooctadiene, C8H12) (Cp is cyclopentadienyl, C5H5)", "note": "Its own record has doubts.", "ωB97M-V": 67.7, "PW6B95-D3(BJ)": 69.6, "PBE0-D3(BJ)": 73.9, "r²SCAN-D4": 61.4}, {"member": "RhCp(CO)2 + HCOOH → Rh(HCOO)(CO)2 + CpH (Cp is cyclopentadienyl, C5H5)", "note": "Its own record has doubts.", "ωB97M-V": 64.5, "PW6B95-D3(BJ)": 70.4, "PBE0-D3(BJ)": 72.9, "r²SCAN-D4": 62.5}, {"member": "Ru(C2H5)Cp(CO)2 + HCOOH → Ru(C2H5)(HCOO)(CO)2 + CpH (Cp is cyclopentadienyl, C5H5)", "ωB97M-V": 93.8, "PW6B95-D3(BJ)": 88.3, "PBE0-D3(BJ)": 89.7, "r²SCAN-D4": 71.0}, {"member": "Ru(CH3)Cp(CO)2 + HCOOH → Ru(HCOO)(CH3)(CO)2 + CpH (Cp is cyclopentadienyl, C5H5)", "note": "Its own record has doubts.", "ωB97M-V": 98.2, "PW6B95-D3(BJ)": 94.9, "PBE0-D3(BJ)": 97.2, "r²SCAN-D4": 79.9}, {"member": "RuCp2 + HCOOH → Ru(HCOO)Cp + CpH (Cp is cyclopentadienyl, C5H5)", "ωB97M-V": 195.1, "PW6B95-D3(BJ)": 200.9, "PBE0-D3(BJ)": 204.1, "r²SCAN-D4": 189.7}, {"member": "Sc(Me-amd)Cp2 + HCOOH → Sc(Me-amd)(HCOO)Cp + CpH (Me-amd is N,N'-dimethylacetamidinate, C4H9N2) (Cp is cyclopentadienyl, C5H5)", "ωB97M-V": -39.8, "PW6B95-D3(BJ)": -29.8, "PBE0-D3(BJ)": -34.3, "r²SCAN-D4": -40.6}, {"member": "ScCp2Cl + HCOOH → Sc(HCOO)CpCl + CpH (Cp is cyclopentadienyl, C5H5)", "note": "Its own record has doubts.", "ωB97M-V": -40.3, "PW6B95-D3(BJ)": -30.8, "PBE0-D3(BJ)": -34.4, "r²SCAN-D4": -43.4}, {"member": "ScCp3 + HCOOH → Sc(HCOO)Cp2 + CpH (Cp is cyclopentadienyl, C5H5)", "note": "Its own record has doubts.", "ωB97M-V": -127.7, "PW6B95-D3(BJ)": -112.7, "PBE0-D3(BJ)": -120.8, "r²SCAN-D4": -129.6}, {"member": "TaCp(CO)4 + HCOOH → Ta(HCOO)(CO)4 + CpH (Cp is cyclopentadienyl, C5H5)", "ωB97M-V": 84.0, "PW6B95-D3(BJ)": 90.5, "PBE0-D3(BJ)": 86.9, "r²SCAN-D4": 70.3}, {"member": "TaH3Cp2 + HCOOH → TaH3(HCOO)Cp + CpH (Cp is cyclopentadienyl, C5H5)", "note": "Its own record has doubts.", "ωB97M-V": 78.6, "PW6B95-D3(BJ)": 90.3, "PBE0-D3(BJ)": 90.0, "r²SCAN-D4": 71.3}, {"member": "Ti(CH3)2Cp2 + HCOOH → Ti(HCOO)(CH3)2Cp + CpH (Cp is cyclopentadienyl, C5H5)", "note": "Its own record has doubts.", "ωB97M-V": -5.9, "PW6B95-D3(BJ)": 10.0, "PBE0-D3(BJ)": 1.3, "r²SCAN-D4": -11.9}, {"member": "Ti(N(CH3)2)3Cp + HCOOH → Ti(N(CH3)2)3(HCOO) + CpH (Cp is cyclopentadienyl, C5H5)", "note": "Its own record has doubts.", "ωB97M-V": -27.0, "PW6B95-D3(BJ)": -16.8, "PBE0-D3(BJ)": -22.9, "r²SCAN-D4": -34.6}, {"member": "TiCpCl3 + HCOOH → Ti(HCOO)Cl3 + CpH (Cp is cyclopentadienyl, C5H5)", "ωB97M-V": 52.1, "PW6B95-D3(BJ)": 60.6, "PBE0-D3(BJ)": 56.8, "r²SCAN-D4": 37.0}, {"member": "WH2Cp2 + HCOOH → WH2(HCOO)Cp + CpH (Cp is cyclopentadienyl, C5H5)", "ωB97M-V": 139.4, "PW6B95-D3(BJ)": 149.9, "PBE0-D3(BJ)": 152.8, "r²SCAN-D4": 131.6}, {"member": "YCp3 + HCOOH → Y(HCOO)Cp2 + CpH (Cp is cyclopentadienyl, C5H5)", "note": "Its own record has doubts.", "ωB97M-V": -76.9, "PW6B95-D3(BJ)": -65.3, "PBE0-D3(BJ)": -73.5, "r²SCAN-D4": -82.8}], "agreement": {"margin": 4.0, "all methods": {"on_each_member's_sign": {"agree": 37, "disagree": 1, "too_close_to_tell": 1}, "on_each_pair's_order": {"agree": 639, "disagree": 46, "too_close_to_tell": 56}}, "PBE0-D3(BJ) against ωB97M-V": {"on_each_member's_sign": {"agree": 37, "disagree": 0, "too_close_to_tell": 2}, "on_each_pair's_order": {"agree": 695, "disagree": 2, "too_close_to_tell": 44}, "mean_difference": 5.88, "mean_absolute_difference_as_percent_of_the_mean_size": 8.6, "mean_absolute_difference_in_changes_between_members_as_percent_of_their_mean_size": 5.8}, "r²SCAN-D4 against ωB97M-V": {"on_each_member's_sign": {"agree": 38, "disagree": 0, "too_close_to_tell": 1}, "on_each_pair's_order": {"agree": 646, "disagree": 43, "too_close_to_tell": 52}, "mean_difference": -3.32, "mean_absolute_difference_as_percent_of_the_mean_size": 18.1, "mean_absolute_difference_in_changes_between_members_as_percent_of_their_mean_size": 22.2}, "PW6B95-D3(BJ) against ωB97M-V": {"on_each_member's_sign": {"agree": 36, "disagree": 1, "too_close_to_tell": 1}, "on_each_pair's_order": {"agree": 657, "disagree": 2, "too_close_to_tell": 44}, "mean_difference": 7.07, "mean_absolute_difference_as_percent_of_the_mean_size": 10.6, "mean_absolute_difference_in_changes_between_members_as_percent_of_their_mean_size": 7.9}}}, {"quantity": "the enthalpy of the fastest path's highest saddle over the free reactants at 298 K, in kJ/mol", "methods_and_checks": ["Single points in def2-TZVPD in PySCF, on ωB97X-D3(BJ) structures (or in a few cases ωB97X-V's) that the learned potential OrbMol-v2 proposed, with harmonic thermal terms. Each is one reaction of free molecules in the gas, which was listed by rule, and the pair may react faster in another way. Against measurements on small molecules, ωB97M-V missed three of our five marks. Its reaction enthalpies are off by 7 kJ/mol on average (8%) in 27 cases with no transition metal, which passed, and by 20 (24%) in 14 with one, which missed. Its 16 rates of abstraction are off threefold on average, which passed. Its 12 other rates are off twentyfold, and their changes between like cases by 106%, which missed. The worst are its only two of transition metals: Ti(NMe2)4 with NH3 is ten million times too slow, for no known reason, and Fe(CO)4 with H2, which changes spin, 20,000 times too fast. Its 20 activation energies are off by 7 kJ/mol (42%), which missed. In that order CCSD(T), which lacks that Ti case, is off by 6%, 16%, elevenfold, eightfold and 21%. Four more cases have no calculated rate. Nearly all the rates are of silanes and germanes, and none is of Mo, W, Ru, Rh or Ir, nor of an exchange between centres, a silylation, an addition to an oxo or a transfer of O."], "members": [{"member": "CoCp(CO)2 + HCOOH → Co(HCOO)(CO)2 + CpH (Cp is cyclopentadienyl, C5H5) (Co(HCOO)(CO)2 as a triplet)", "note": "Its own record has doubts.", "ωB97M-V": 52.0, "PW6B95-D3(BJ)": 61.6, "PBE0-D3(BJ)": 54.1, "r²SCAN-D4": 82.5}, {"member": "CoCp2 + HCOOH → Co(HCOO)Cp + CpH (Cp is cyclopentadienyl, C5H5) (Co(HCOO)Cp as a quartet)", "note": "Its own record has doubts.", "ωB97M-V": 51.3, "PW6B95-D3(BJ)": 60.6, "PBE0-D3(BJ)": 35.5, "r²SCAN-D4": 69.0}, {"member": "Cu(P(CH3)3)Cp + HCOOH → Cu(P(CH3)3)(HCOO) + CpH (Cp is cyclopentadienyl, C5H5)", "ωB97M-V": 21.7, "PW6B95-D3(BJ)": 23.5, "PBE0-D3(BJ)": 5.0, "r²SCAN-D4": 0.7}, {"member": "Hf(N(CH3)2)3Cp + HCOOH → Hf(N(CH3)2)3(HCOO) + CpH (Cp is cyclopentadienyl, C5H5)", "note": "Its own record has doubts.", "ωB97M-V": 51.1, "PW6B95-D3(BJ)": 52.6, "PBE0-D3(BJ)": 38.8, "r²SCAN-D4": 20.4}, {"member": "InCp + HCOOH → In(HCOO) + CpH (Cp is cyclopentadienyl, C5H5)", "ωB97M-V": 51.2, "PW6B95-D3(BJ)": 49.1, "PBE0-D3(BJ)": 36.4, "r²SCAN-D4": 28.0}, {"member": "Ir(C2H4)2Cp + HCOOH → Ir(C2H4)2(HCOO) + CpH (Cp is cyclopentadienyl, C5H5)", "ωB97M-V": 120.6, "PW6B95-D3(BJ)": 114.9, "PBE0-D3(BJ)": 104.6, "r²SCAN-D4": 73.9}, {"member": "Ir(CH2CHCHCH2)Cp + HCOOH → Ir(CH2CHCHCH2)(HCOO) + CpH (Cp is cyclopentadienyl, C5H5)", "ωB97M-V": 142.2, "PW6B95-D3(BJ)": 142.3, "PBE0-D3(BJ)": 126.6, "r²SCAN-D4": 99.3}, {"member": "Ir(cod)Cp + HCOOH → Ir(HCOO)(cod) + CpH (cod is 1,5-cyclooctadiene, C8H12) (Cp is cyclopentadienyl, C5H5)", "note": "Its own record has doubts.", "ωB97M-V": 107.2, "PW6B95-D3(BJ)": 101.9, "PBE0-D3(BJ)": 90.0, "r²SCAN-D4": 59.4}, {"member": "IrCp(CO)2 + HCOOH → Ir(HCOO)(CO)2 + CpH (Cp is cyclopentadienyl, C5H5)", "note": "Its own record has doubts.", "ωB97M-V": 98.2, "PW6B95-D3(BJ)": 97.6, "PBE0-D3(BJ)": 81.8, "r²SCAN-D4": 58.3}, {"member": "MgCp2 + HCOOH → Mg(HCOO)Cp + CpH (Cp is cyclopentadienyl, C5H5)", "note": "Its own record has doubts.", "ωB97M-V": -18.4, "PW6B95-D3(BJ)": -17.9, "PBE0-D3(BJ)": -31.1, "r²SCAN-D4": -41.2}, {"member": "MnCp2 + HCOOH → Mn(HCOO)Cp + CpH (Cp is cyclopentadienyl, C5H5) (MnCp2 as a sextet) (Mn(HCOO)Cp as a sextet)", "note": "Its own record has doubts.", "ωB97M-V": -2.9, "PW6B95-D3(BJ)": -1.0, "PBE0-D3(BJ)": -19.6, "r²SCAN-D4": -32.6}, {"member": "Mo(CH2CHCH2)Cp(CO)2 + HCOOH → Mo(CH2CHCH2)(HCOO)(CO)2 + CpH (Cp is cyclopentadienyl, C5H5)", "note": "Its own record has doubts.", "ωB97M-V": 150.9, "PW6B95-D3(BJ)": 149.5, "PBE0-D3(BJ)": 142.1, "r²SCAN-D4": 117.2}, {"member": "MoCp(CO)2(NO) + HCOOH → Mo(HCOO)(CO)2(NO) + CpH (Cp is cyclopentadienyl, C5H5)", "ωB97M-V": 131.4, "PW6B95-D3(BJ)": 128.4, "PBE0-D3(BJ)": 116.4, "r²SCAN-D4": 101.6}, {"member": "MoCp2Cl2 + HCOOH → Mo(HCOO)CpCl2 + CpH (Cp is cyclopentadienyl, C5H5) (Mo(HCOO)CpCl2 as a triplet)", "note": "Its own record has doubts.", "ωB97M-V": 119.3, "PW6B95-D3(BJ)": 129.1, "PBE0-D3(BJ)": 101.9, "r²SCAN-D4": 71.9}, {"member": "MoH2Cp2 + HCOOH → MoH2(HCOO)Cp + CpH (Cp is cyclopentadienyl, C5H5) (MoH2(HCOO)Cp as a triplet)", "note": "Its own record has doubts.", "ωB97M-V": 143.8, "PW6B95-D3(BJ)": 133.6, "PBE0-D3(BJ)": 133.2, "r²SCAN-D4": 117.9}, {"member": "MoHCp(CO)3 + HCOOH → MoH(HCOO)(CO)3 + CpH (Cp is cyclopentadienyl, C5H5)", "ωB97M-V": 176.2, "PW6B95-D3(BJ)": 171.7, "PBE0-D3(BJ)": 160.6, "r²SCAN-D4": 136.9}, {"member": "NbCp(CO)4 + HCOOH → Nb(HCOO)(CO)4 + CpH (Cp is cyclopentadienyl, C5H5)", "ωB97M-V": 155.0, "PW6B95-D3(BJ)": 150.0, "PBE0-D3(BJ)": 139.7, "r²SCAN-D4": 119.7}, {"member": "NbH3Cp2 + HCOOH → NbH3(HCOO)Cp + CpH (Cp is cyclopentadienyl, C5H5)", "note": "Its own record has doubts.", "ωB97M-V": 161.0, "PW6B95-D3(BJ)": 161.8, "PBE0-D3(BJ)": 151.1, "r²SCAN-D4": 131.7}, {"member": "Ni(CH2CHCH2)Cp + HCOOH → Ni(CH2CHCH2)(HCOO) + CpH (Cp is cyclopentadienyl, C5H5)", "note": "Its own record has doubts.", "ωB97M-V": 59.1, "PW6B95-D3(BJ)": 63.6, "PBE0-D3(BJ)": 47.4, "r²SCAN-D4": 40.4}, {"member": "NiCp(NO) + HCOOH → Ni(HCOO)(NO) + CpH (Cp is cyclopentadienyl, C5H5)", "note": "Its own record has doubts.", "ωB97M-V": 70.8, "PW6B95-D3(BJ)": 78.1, "PBE0-D3(BJ)": 68.4, "r²SCAN-D4": 81.0}, {"member": "NiCp2 + HCOOH → Ni(HCOO)Cp + CpH (Cp is cyclopentadienyl, C5H5) (NiCp2 as a triplet) (Ni(HCOO)Cp as a triplet)", "ωB97M-V": 68.8, "PW6B95-D3(BJ)": 74.2, "PBE0-D3(BJ)": 54.3, "r²SCAN-D4": 46.6}, {"member": "Pt(CH3)3Cp + HCOOH → Pt(HCOO)(CH3)3 + CpH (Cp is cyclopentadienyl, C5H5)", "note": "Its own record has doubts.", "ωB97M-V": 72.9, "PW6B95-D3(BJ)": 74.2, "PBE0-D3(BJ)": 57.9, "r²SCAN-D4": 33.2}, {"member": "Rh(C2H4)2Cp + HCOOH → Rh(C2H4)2(HCOO) + CpH (Cp is cyclopentadienyl, C5H5)", "note": "Its own record has doubts.", "ωB97M-V": 110.1, "PW6B95-D3(BJ)": 107.5, "PBE0-D3(BJ)": 98.2, "r²SCAN-D4": 75.5}, {"member": "Rh(CH2CHCHCH2)Cp + HCOOH → Rh(CH2CHCHCH2)(HCOO) + CpH (Cp is cyclopentadienyl, C5H5)", "ωB97M-V": 115.2, "PW6B95-D3(BJ)": 118.2, "PBE0-D3(BJ)": 103.6, "r²SCAN-D4": 83.6}, {"member": "Rh(cod)Cp + HCOOH → Rh(HCOO)(cod) + CpH (cod is 1,5-cyclooctadiene, C8H12) (Cp is cyclopentadienyl, C5H5)", "note": "Its own record has doubts.", "ωB97M-V": 102.7, "PW6B95-D3(BJ)": 102.0, "PBE0-D3(BJ)": 91.1, "r²SCAN-D4": 71.8}, {"member": "RhCp(CO)2 + HCOOH → Rh(HCOO)(CO)2 + CpH (Cp is cyclopentadienyl, C5H5)", "note": "Its own record has doubts.", "ωB97M-V": 94.8, "PW6B95-D3(BJ)": 97.7, "PBE0-D3(BJ)": 82.2, "r²SCAN-D4": 64.9}, {"member": "Ru(C2H5)Cp(CO)2 + HCOOH → Ru(C2H5)(HCOO)(CO)2 + CpH (Cp is cyclopentadienyl, C5H5)", "ωB97M-V": 139.6, "PW6B95-D3(BJ)": 131.6, "PBE0-D3(BJ)": 117.1, "r²SCAN-D4": 94.9}, {"member": "Ru(CH3)Cp(CO)2 + HCOOH → Ru(HCOO)(CH3)(CO)2 + CpH (Cp is cyclopentadienyl, C5H5)", "note": "Its own record has doubts.", "ωB97M-V": 143.3, "PW6B95-D3(BJ)": 143.1, "PBE0-D3(BJ)": 133.9, "r²SCAN-D4": 108.7}, {"member": "RuCp2 + HCOOH → Ru(HCOO)Cp + CpH (Cp is cyclopentadienyl, C5H5)", "ωB97M-V": 190.0, "PW6B95-D3(BJ)": 182.2, "PBE0-D3(BJ)": 183.4, "r²SCAN-D4": 164.3}, {"member": "Sc(Me-amd)Cp2 + HCOOH → Sc(Me-amd)(HCOO)Cp + CpH (Me-amd is N,N'-dimethylacetamidinate, C4H9N2) (Cp is cyclopentadienyl, C5H5)", "ωB97M-V": 23.9, "PW6B95-D3(BJ)": 28.8, "PBE0-D3(BJ)": 12.0, "r²SCAN-D4": -0.9}, {"member": "ScCp2Cl + HCOOH → Sc(HCOO)CpCl + CpH (Cp is cyclopentadienyl, C5H5)", "note": "Its own record has doubts.", "ωB97M-V": -14.1, "PW6B95-D3(BJ)": -16.2, "PBE0-D3(BJ)": -22.7, "r²SCAN-D4": -39.8}, {"member": "ScCp3 + HCOOH → Sc(HCOO)Cp2 + CpH (Cp is cyclopentadienyl, C5H5)", "note": "Its own record has doubts.", "ωB97M-V": -50.1, "PW6B95-D3(BJ)": -43.3, "PBE0-D3(BJ)": -60.2, "r²SCAN-D4": -73.1}, {"member": "TaCp(CO)4 + HCOOH → Ta(HCOO)(CO)4 + CpH (Cp is cyclopentadienyl, C5H5)", "ωB97M-V": 154.2, "PW6B95-D3(BJ)": 149.7, "PBE0-D3(BJ)": 134.8, "r²SCAN-D4": 113.2}, {"member": "TaH3Cp2 + HCOOH → TaH3(HCOO)Cp + CpH (Cp is cyclopentadienyl, C5H5)", "note": "Its own record has doubts.", "ωB97M-V": 152.9, "PW6B95-D3(BJ)": 154.8, "PBE0-D3(BJ)": 145.0, "r²SCAN-D4": 125.3}, {"member": "Ti(CH3)2Cp2 + HCOOH → Ti(HCOO)(CH3)2Cp + CpH (Cp is cyclopentadienyl, C5H5)", "note": "Its own record has doubts.", "ωB97M-V": 98.0, "PW6B95-D3(BJ)": 103.2, "PBE0-D3(BJ)": 83.2, "r²SCAN-D4": 67.8}, {"member": "Ti(N(CH3)2)3Cp + HCOOH → Ti(N(CH3)2)3(HCOO) + CpH (Cp is cyclopentadienyl, C5H5)", "note": "Its own record has doubts.", "ωB97M-V": 76.0, "PW6B95-D3(BJ)": 75.9, "PBE0-D3(BJ)": 61.3, "r²SCAN-D4": 42.0}, {"member": "TiCpCl3 + HCOOH → Ti(HCOO)Cl3 + CpH (Cp is cyclopentadienyl, C5H5)", "ωB97M-V": 136.6, "PW6B95-D3(BJ)": 133.7, "PBE0-D3(BJ)": 116.8, "r²SCAN-D4": 91.7}, {"member": "WH2Cp2 + HCOOH → WH2(HCOO)Cp + CpH (Cp is cyclopentadienyl, C5H5)", "ωB97M-V": 134.7, "PW6B95-D3(BJ)": 125.9, "PBE0-D3(BJ)": 127.0, "r²SCAN-D4": 114.0}, {"member": "YCp3 + HCOOH → Y(HCOO)Cp2 + CpH (Cp is cyclopentadienyl, C5H5)", "note": "Its own record has doubts.", "ωB97M-V": -25.8, "PW6B95-D3(BJ)": -26.1, "PBE0-D3(BJ)": -33.0, "r²SCAN-D4": -49.9}], "agreement": {"margin": 4.0, "all methods": {"on_each_member's_sign": {"agree": 36, "disagree": 0, "too_close_to_tell": 3}, "on_each_pair's_order": {"agree": 641, "disagree": 45, "too_close_to_tell": 55}}, "PW6B95-D3(BJ) against ωB97M-V": {"on_each_member's_sign": {"agree": 38, "disagree": 0, "too_close_to_tell": 1}, "on_each_pair's_order": {"agree": 696, "disagree": 0, "too_close_to_tell": 45}, "mean_difference": 0.0692, "mean_absolute_difference_as_percent_of_the_mean_size": 4.1, "mean_absolute_difference_in_changes_between_members_as_percent_of_their_mean_size": 8.4}, "PBE0-D3(BJ) against ωB97M-V": {"on_each_member's_sign": {"agree": 38, "disagree": 0, "too_close_to_tell": 1}, "on_each_pair's_order": {"agree": 695, "disagree": 3, "too_close_to_tell": 43}, "mean_difference": -12.7, "mean_absolute_difference_as_percent_of_the_mean_size": 13.2, "mean_absolute_difference_in_changes_between_members_as_percent_of_their_mean_size": 7.6}, "r²SCAN-D4 against ωB97M-V": {"on_each_member's_sign": {"agree": 36, "disagree": 0, "too_close_to_tell": 3}, "on_each_pair's_order": {"agree": 649, "disagree": 42, "too_close_to_tell": 50}, "mean_difference": -28.1, "mean_absolute_difference_as_percent_of_the_mean_size": 32.0, "mean_absolute_difference_in_changes_between_members_as_percent_of_their_mean_size": 22.9}}}]}